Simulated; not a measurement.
{"formula": "Cm2O2Se", "space_group": "P-3m1", "property": "magnetic ordering temperature, exchange couplings and magnons", "method": {"name": "r²SCAN fit to collinear orders' energies, with a classical Monte Carlo", "program": "The DFT code and UppASD 6.0.2", "known_error": "Our tests had too few crystals with such spins to give its error."}, "notes": ["The couplings are from the energies of collinear orders, with the relaxed crystal held. 16 runs were made, in cells of up to 20 atoms. The k-meshes have 30 to 144 points.", "The Curie–Weiss temperature is much rougher than an ordering temperature, and can have the wrong sign where couplings compete.", "With the same couplings, quantum spins S would have mean-field and Curie–Weiss temperatures (S + 1)/S times as large as these classical ones.", "The remaining notes are on the crystal's structure and ground state.", "Nearly all the compounds of Cm from which the hull is built are copies of like elements' compounds, so a missing competing phase is likelier than usual.", "The gap in r²SCAN is typically 20 to 30% too narrow, by our tests.", "With spin–orbit coupling a gap in r²SCAN is usually too narrow, so it needn't be nearer the real one than the gap without.", "r²SCAN can choose the wrong magnetic order, or give one to a crystal that really has none."], "values": {"neel_temperature_K": null}, "structure": {"cell": {"a": 3.95, "c": 6.961}, "sites": [["Cm", "2d", "1/3", "2/3", 0.2879], ["O", "2d", "1/3", "2/3", 0.6247], ["Se", "1a", 0, 0, 0]], "relaxed_in": "r²SCAN", "starting_structure": "a guess, made by putting other elements into another crystal's structure, with its cell estimated from like compounds, by learned potentials and a fit to DFT's volumes"}, "ground_state": {"method": "r²SCAN", "program": "dft", "energy_above_hull_meV_per_atom": 0, "magnetic_order": "antiferromagnetic"}, "notes_on_the_results": {"notes": ["Because of the f moments of Cm, none of the figures below is given as a value.", "They are fitted to E = −Σ J e·e over pairs of unit vectors, so a positive J favours parallel spins. There are 7 couplings, out to 6.8 Å, which take in those of longer bonds. Of the couplings, 1 is too small to tell from none, and taken as none. The fit misses the energies by 0.04 meV per spin, where those energies span 30 meV per spin. The spins are Cm 7.0 μB, by the orders' net moments. Spin–orbit coupling is left out, and the functional describes the f moments of Cm badly, so what follows may be far from the truth.", "The chief couplings in meV, each with the first atom's number of such neighbours and how their spins lie: Cm–Cm −4.74 (3 at 3.73 Å, 67% opposed), −3.48 (6 at 3.95 Å, 67% opposed), −2.44 (3 at 4.61 Å, 67% opposed), −0.20 (3 at 5.43 Å, 33% opposed), −0.96 (3 at 6.07 Å, 33% opposed), −0.06 (6 at 6.72 Å, 33% opposed).", "All of one atom's couplings add up to: Cm +12.9 meV. In such a sum each counts as positive where it favours this order. In the model, parallel spins lie 30 meV per spin above this order, with the structure held.", "In the model this order is stable against every small turn, so no spiral, canting or other order lies lower.", "In a classical Monte Carlo (UppASD) it orders at 15 K, against 50 K in mean field. Couplings that oppose this order cancel 57% of those that favour it. The Monte Carlo's figure is sensitive to errors in that share. The Curie–Weiss temperature is −179 K for these classical spins.", "Magnons, by UppASD's linear spin-wave theory without anisotropy: their band is 5.2 meV wide, and the lowest branch's long waves travel at up to 0.40 km/s. Another branch, with little or no gap, reaches 2.1 km/s, by the same theory in our own scripts. The second is taken as the magnons' speed."]}, "run_times": {"this_property": ["r²SCAN single point, 3 runs (20 atoms, 36 k-points, spin-polarised): 24 to 28 s each on 16 vCPUs (Intel Xeon), summing to 79 s.", "r²SCAN single point, 13 runs (spin-polarised): from 10 s (5 atoms, 144 k-points) to 98 s (20 atoms, 30 k-points) on 4 vCPUs (Intel Xeon), summing to 7.5 min.", "UppASD, classical Heisenberg Monte Carlo temperature scan with the model's ground state and spin waves (8 spins and 96 couplings per cell, supercells of some thousands of spins): 19 s on 16 vCPUs (AMD EPYC).", "Together these used 56 vCPU-minutes."]}}